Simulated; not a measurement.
{"material": "Fm-3m CsF(100) on Ia-3 Y₂O₃(110)", "family": "junctions of semiconductors and insulators", "design": {"substrate": "Y2O3", "film": "CsF", "fit": 1}, "method": "One abrupt interface between two stoichiometric slabs in vacuum, at 0 K, with the film strained to the substrate. Indices are on the axes of each space group's standard setting. Each crystal was relaxed beforehand in r²SCAN+rVV10 in VASP. The learned potential PET-MAD ranked its faces and endings, and with D3 chose the arrangement, and but for magnetic metals and some other magnets set the film's thinning and inner displacements and each slab's far face, which DFT holds as they are. r²SCAN+rVV10 in our DFT code (PAW, 480 eV, dipole correction) relaxed up to 6 Å on each side of the interface, and the same atoms of each slab alone, for up to three pairs of endings. The values are those of the pair with the highest work of separation less the cost of its two cuts, which is the potential's less what the bare slabs gain in DFT. Band edges are those of the unstrained bulk crystals in HSE06, plus any spin–orbit shift from r²SCAN in VASP, lined up by the atoms' potentials in each slab's middle, and followed to the interface along any field there.", "check_against_measurements": {"summary": "The valence offsets were compared with published measurements on 103 pairs, whatever face was measured, and the conduction offsets on 40, many of them derived from measured gaps. They were 0.91 and 0.93 eV off (root mean square). Half of the valence offsets were within 0.38 eV, but 19 missed by over 1 eV, and the worst by 3.9 eV. Sorted afterwards, those with a face that is said to be made neutral by a partly filled plane, or with a warning of a field, did no better than predicting no change, and those with a gap of over 6 eV were about 1.2 eV off. The work and the dipole are unchecked. About a fifth of the library was added after this comparison: most of its magnets, ordered alloys and semimetals, every crystal of over 24 atoms, and those with Pr, Nd or a noble gas.", "properties": {"valence offset": {"bar": "missed, with a mean error in a change of 0.92 eV, against a bar of 0.35 and 1.76 for predicting no change", "least_change_taken_as_resolved": "0.95 eV"}, "conduction offset": {"bar": "missed, with a mean error in a change of 0.70 eV, against a bar of 0.35 and 1.42 for predicting no change", "least_change_taken_as_resolved": "0.95 eV"}}}, "known_limit": "Our DFT code often warns that a k-mesh, which is shifted off Γ, lacks the crystal's symmetry. For 107 bulk crystals with that warning, the HSE06 gaps were within 0.1 eV of VASP's. Its effect on the slabs is untested.", "warnings": ["Only those faces of Y₂O₃ that have small cells were tried, so it may have one of lower energy.", "Nothing tests how far the two crystals would react in time, or whether this interface could be grown. Other faces, endings or oxygen contents can give very different values."], "caution": "Some of these results are doubtful; see the notes after them.", "substrate": {"formula": "Y2O3", "space_group": "Ia-3", "lattice_lengths_A": [10.585, 10.585, 10.585], "face": "(110)", "cells_in_the_ending": 1, "outer_planes_before_relaxing": "YO₃, Y₃O₂ at 0.4 Å, O at 0.6 Å, Y₃O₃ at 2.1 Å", "on_the_relaxed_bare_face": "each element's outermost atom lies at a depth of 0.0 Å for O and 0.2 Å for Y", "hse06_gap_eV": 5.68, "r2scan_rvv10_gap_without_spin_orbit_coupling_eV": 4.61, "spin_orbit_coupling_included": true, "bare_ionisation_energy_eV": 6.1, "bare_electron_affinity_eV": 0.42}, "film": {"formula": "CsF", "space_group": "Fm-3m", "lattice_lengths_A": [5.951, 5.951, 5.951], "face": "(100)", "cells_in_the_ending": 1, "outer_planes_before_relaxing": "CsF, CsF at 3.0 Å", "on_the_relaxed_bare_face": "each element's outermost atom lies at a depth of 0.0 Å for Cs and 0.1 Å for F", "note": "The lattice lengths are the unstrained crystal's, and the bare levels the strained film's.", "hse06_gap_eV": 7.35, "r2scan_rvv10_gap_without_spin_orbit_coupling_eV": 6.09, "spin_orbit_coupling_included": true, "bare_ionisation_energy_eV": 6.8, "bare_electron_affinity_eV": -0.54}, "fit": "9 cells of CsF(100) on 2 of Y₂O₃(110), with [01-3] along [1-1-1], in 158.5 Å² and 326 atoms; the film is strained by +2.7% and −3.2% in the plane and +0.5% along its normal", "values": {"valence_offset_eV": -2.13, "conduction_offset_eV": -0.46, "work_of_separation_J_per_m2": 0.8, "shortest_distance_across_A": 2.22, "interface_dipole_eV": -1.42, "alignment": "staggered (type II), with the lower conduction edge in CsF and the higher valence edge in Y₂O₃"}, "standard_errors": {"valence_offset_eV": 0.21, "conduction_offset_eV": 0.21, "interface_dipole_eV": 0.13}, "definitions": {"valence_offset_eV": "The film's valence edge less the substrate's.", "conduction_offset_eV": "The film's conduction edge less the substrate's.", "work_of_separation_J_per_m2": "The energy to part the interface into two relaxed slabs, with the film still strained.", "shortest_distance_across_A": "The shortest distance between an atom of the substrate and one of the film.", "interface_dipole_eV": "How far joining raises the film's levels against the substrate's, from where a common vacuum level puts them.", "standard_errors": "Rough allowances for tied endings, a field in a slab, charge in r²SCAN's bands or a semimetal's gap on the k-mesh. They aren't statistical, and leave out the method's own error."}, "search": ["the learned potential PET-MAD, with D3's dispersion, relaxed 32 placings of 2 pairs of endings, and has a work of separation of 0.83 J/m² for this one", "Y₂O₃ ends, before relaxing and in one cell of its face, in YO₃, Y₃O₂ at 0.4 Å, O at 0.6 Å, Y₃O₃ at 2.1 Å", "CsF ends, before relaxing and in one cell of its face, in CsF, CsF at 3.0 Å"], "other_endings": ["in the same DFT with Y₂O₃ ending in Y₃O₃, YO₃ at 0.4 Å, YO₃ at 1.9 Å, Y₃O₂ at 2.2 Å, which ranks 0.00 J/m² behind: valence offset −2.56 eV, conduction offset −0.89 eV, dipole −1.67 eV and work of separation 0.80 J/m², with a bare ionisation energy of 5.92 eV for Y₂O₃ and F–Y nearest across (its joined cell's furthest atom, of F, moved 1.99 Å; less sure, for a rearranged joined cell)", "another pair of endings ties with the first, in this ranking or in the potential's alone, so its values could have come first"], "bonding": "shortest distance across 2.22 Å (F–Y, the film's atom first); contacts within 1.17 times their covalent radii and 0.7 Å of both atoms' shortest: F–Y 4.4 per nm² at 2.22–2.34 Å, Cs–O 7.6 per nm² at 2.71–3.50 Å, Cs–Y 0.6 per nm² at 3.62 Å", "structure": {"cell_A": [[9.167, 0.0, 0.0], [3.056, 17.286, 0.0], [0.0, 0.0, 51.2]], "symbols": "Y O O O Y Y O O O Y O Y O O Y Y O O Y O Y O O O Y Y O O O Y O Y O O Y Y O O Y O Y O O O Y Y O O O Y O Y O O Y Y O O Y O Y O O O Y Y O O O Y O Y O O Y Y O O Y O Y O O O Y Y O O O Y O Y O O Y Y O O Y O Y O O O Y Y O O O Y O Y O O Y Y O O Y O Y O O O Y Y O O O Y O Y O O Y Y O O Y O Y O O O Y Y O O O Y O Y O O Y Y O O Y O Y O O O Y Y O O O Y O Y O O Y Y O O Y O Y O O O Y Y O O O Y O Y O O Y Y O O Y O Cs F Cs F Cs F Cs F Cs F Cs F Cs F Cs F Cs F Cs F Cs F Cs F Cs F Cs F Cs F Cs F Cs F Cs F Cs F Cs F Cs F Cs F Cs F Cs F Cs F Cs F Cs F Cs F Cs F Cs F Cs F Cs F Cs F Cs F Cs F Cs F Cs F Cs F Cs F Cs F Cs F Cs F Cs F Cs F Cs F Cs F Cs F Cs F Cs F Cs F Cs F Cs F Cs F Cs F Cs F Cs F Cs F Cs F Cs F Cs F Cs F Cs F Cs F", "substrate_atoms": 200, "positions_from_the_learned_potential_A": [[1.74, 5.12, 6.73], [5.42, 8.01, 6.7], [5.15, 0.82, 6.68], [3.93, 5.14, 6.77], [4.38, 2.93, 6.93], [7.41, 7.26, 6.95], [6.49, 3.27, 7.08], [2.05, 3.07, 7.02], [8.74, 5.52, 6.89], [7.31, 1.18, 7.1], [8.41, 8.55, 8.31], [4.39, 6.61, 8.31], [2.04, 6.4, 8.44], [8.68, 2.27, 8.59], [7.67, 4.28, 8.56], [7.61, 17.27, 8.63], [6.6, 6.33, 8.72], [4.02, 2.17, 8.96], [1.69, 2.01, 8.91], [6.79, 0.09, 8.96], [7.84, 7.4, 10.33], [6.59, 3.25, 10.37], [4.07, 5.61, 10.35], [8.69, 5.26, 10.46], [1.73, 5.68, 10.56], [7.82, 1.37, 10.54], [2.05, 3.47, 10.62], [10.0, 7.84, 10.7], [0.85, 0.79, 10.71], [4.4, 3.39, 10.78], [3.92, 8.64, 12.09], [7.44, 4.46, 12.16], [6.84, 6.71, 12.17], [3.78, 1.84, 12.32], [4.58, 6.48, 12.41], [1.53, 2.16, 12.41], [8.44, 2.48, 12.49], [2.33, 6.25, 12.64], [1.73, 8.5, 12.65], [5.25, 4.33, 12.73], [7.84, 0.94, 14.03], [2.19, 3.52, 14.11], [8.31, 5.12, 14.12], [0.99, 0.85, 14.19], [7.44, 7.28, 14.28], [4.38, 2.96, 14.28], [9.64, 7.7, 14.36], [5.12, 7.38, 14.43], [5.64, 1.08, 14.44], [1.33, 5.54, 14.52], [5.38, 4.23, 15.83], [1.33, 2.3, 15.91], [8.17, 2.12, 15.91], [2.58, 6.62, 16.07], [4.58, 0.0, 16.15], [7.64, 4.32, 16.15], [3.53, 2.02, 16.23], [7.11, 6.52, 16.39], [4.78, 6.34, 16.39], [9.89, 4.41, 16.47], [4.78, 3.1, 17.78], [9.64, 7.56, 17.86], [0.99, 1.27, 17.86], [5.64, 0.94, 17.94], [7.84, 1.36, 18.02], [1.73, 5.68, 18.02], [5.12, 7.79, 18.1], [6.97, 3.52, 18.17], [3.92, 5.13, 18.18], [7.44, 7.7, 18.26], [0.82, 4.33, 19.55], [4.38, 0.15, 19.66], [3.76, 2.39, 19.62], [6.82, 6.18, 19.83], [1.5, 2.16, 19.87], [4.57, 6.5, 19.92], [2.31, 6.8, 19.96], [8.42, 1.93, 20.11], [7.82, 4.2, 20.1], [2.18, 0.01, 20.23], [1.68, 5.28, 21.52], [5.22, 7.83, 21.66], [5.22, 0.82, 21.6], [3.98, 5.18, 21.66], [4.34, 2.97, 21.75], [7.39, 7.29, 21.9], [6.55, 3.37, 21.81], [2.02, 3.06, 21.87], [8.64, 5.37, 21.97], [7.45, 1.22, 22.05], [8.41, 8.63, 23.36], [4.25, 6.6, 23.41], [1.95, 6.47, 23.34], [8.74, 2.39, 23.53], [7.51, 4.27, 23.49], [4.6, 0.03, 23.64], [6.4, 6.13, 23.62], [3.96, 2.25, 23.79], [1.74, 1.94, 23.72], [6.79, 0.13, 23.85], [7.85, 13.77, 6.73], [11.53, 16.65, 6.7], [2.1, 9.47, 6.68], [10.04, 13.78, 6.77], [10.49, 11.57, 6.93], [4.36, 15.91, 6.95], [3.44, 11.91, 7.08], [8.16, 11.71, 7.02], [5.68, 14.17, 6.89], [4.25, 9.83, 7.1], [5.35, 17.19, 8.31], [10.51, 15.25, 8.31], [8.15, 15.05, 8.44], [5.62, 10.91, 8.59], [4.61, 12.93, 8.56], [10.67, 8.62, 8.63], [3.55, 14.97, 8.72], [10.13, 10.82, 8.96], [7.8, 10.66, 8.91], [3.74, 8.74, 8.96], [4.78, 16.05, 10.33], [3.54, 11.89, 10.37], [10.18, 14.25, 10.35], [5.64, 13.9, 10.46], [7.84, 14.32, 10.56], [4.76, 10.01, 10.54], [8.16, 12.11, 10.62], [6.95, 16.48, 10.7], [6.96, 9.43, 10.71], [10.51, 12.04, 10.78], [10.03, 17.28, 12.09], [4.38, 13.1, 12.16], [3.78, 15.36, 12.17], [9.89, 10.48, 12.32], [10.69, 15.12, 12.41], [7.64, 10.8, 12.41], [5.38, 11.13, 12.49], [8.44, 14.89, 12.64], [7.84, 17.15, 12.65], [11.36, 12.97, 12.73], [4.78, 9.58, 14.03], [8.31, 12.16, 14.11], [5.25, 13.77, 14.12], [7.11, 9.5, 14.19], [4.38, 15.92, 14.28], [10.5, 11.6, 14.28], [6.58, 16.35, 14.36], [11.23, 16.02, 14.43], [2.58, 9.72, 14.44], [7.44, 14.18, 14.52], [2.33, 12.87, 15.83], [7.44, 10.94, 15.91], [5.12, 10.76, 15.91], [8.69, 15.27, 16.07], [10.69, 8.64, 16.15], [4.58, 12.96, 16.15], [9.64, 10.66, 16.23], [4.05, 15.17, 16.39], [10.89, 14.98, 16.39], [6.84, 13.05, 16.47], [10.89, 11.74, 17.78], [6.58, 16.21, 17.86], [7.11, 9.91, 17.86], [2.58, 9.58, 17.94], [4.78, 10.0, 18.02], [7.84, 14.33, 18.02], [11.23, 16.43, 18.1], [3.92, 12.16, 18.17], [10.03, 13.77, 18.18], [4.38, 16.35, 18.26], [6.99, 12.96, 19.56], [10.5, 8.79, 19.63], [9.91, 11.04, 19.64], [3.8, 14.8, 19.81], [7.65, 10.8, 19.9], [10.72, 15.14, 19.9], [8.46, 15.47, 19.96], [5.4, 10.56, 20.15], [4.82, 12.82, 20.1], [8.31, 8.64, 20.25], [7.92, 13.97, 21.55], [11.38, 16.5, 21.63], [2.28, 9.46, 21.53], [10.2, 13.86, 21.67], [10.6, 11.67, 21.71], [4.37, 15.92, 21.83], [3.65, 12.03, 21.9], [8.25, 11.75, 21.88], [5.71, 14.09, 21.89], [4.49, 9.86, 22.18], [5.33, 17.2, 23.38], [10.5, 15.37, 23.43], [8.21, 15.12, 23.42], [5.81, 11.02, 23.6], [4.8, 13.03, 23.5], [10.69, 8.65, 23.38], [3.45, 14.72, 23.6], [10.26, 10.84, 23.72], [8.02, 10.71, 23.74], [3.67, 8.68, 23.98], [5.25, 16.21, 44.52], [7.97, 17.16, 44.4], [7.98, 17.17, 41.49], [5.26, 16.21, 41.56], [5.26, 16.2, 38.49], [7.97, 17.17, 38.49], [7.97, 17.17, 35.51], [5.26, 16.2, 35.51], [5.26, 16.2, 32.52], [7.97, 17.17, 32.52], [7.91, 17.17, 29.37], [5.17, 16.19, 29.18], [4.51, 16.09, 26.05], [4.42, 0.02, 25.94], [3.9, 2.76, 44.52], [6.61, 3.72, 44.4], [6.62, 3.73, 41.49], [3.9, 2.77, 41.56], [3.9, 2.76, 38.49], [6.61, 3.72, 38.49], [6.61, 3.72, 35.51], [3.9, 2.76, 35.51], [3.9, 2.76, 32.52], [6.61, 3.72, 32.52], [6.74, 3.8, 29.53], [3.99, 2.74, 29.44], [4.42, 3.03, 26.43], [7.27, 4.08, 25.76], [7.63, 0.84, 44.52], [1.18, 1.8, 44.4], [1.19, 1.81, 41.49], [7.64, 0.85, 41.56], [7.63, 0.84, 38.49], [1.18, 1.8, 38.49], [1.18, 1.8, 35.51], [7.63, 0.84, 35.51], [7.63, 0.84, 32.52], [1.18, 1.8, 32.52], [1.23, 1.78, 29.3], [7.58, 0.97, 29.35], [7.71, 1.17, 26.21], [1.54, 2.06, 25.98], [5.59, 6.6, 44.52], [8.31, 7.56, 44.4], [8.32, 7.57, 41.49], [5.6, 6.61, 41.56], [5.6, 6.6, 38.49], [8.31, 7.56, 38.49], [8.31, 7.56, 35.51], [5.6, 6.6, 35.51], [5.6, 6.6, 32.52], [8.31, 7.56, 32.52], [8.4, 7.62, 29.55], [5.6, 6.63, 29.29], [6.59, 6.9, 26.32], [9.26, 7.46, 26.82], [9.33, 4.68, 44.52], [2.88, 5.64, 44.4], [2.89, 5.65, 41.49], [9.33, 4.69, 41.56], [9.33, 4.68, 38.49], [2.88, 5.64, 38.49], [2.88, 5.64, 35.51], [9.33, 4.68, 35.51], [9.33, 4.68, 32.52], [2.88, 5.64, 32.52], [2.94, 5.53, 29.65], [9.44, 4.61, 29.35], [1.01, 5.02, 25.85], [3.95, 5.78, 25.55], [7.29, 10.44, 44.52], [10.01, 11.4, 44.4], [10.02, 11.41, 41.49], [7.3, 10.45, 41.56], [7.29, 10.44, 38.49], [10.01, 11.4, 38.49], [10.01, 11.4, 35.51], [7.29, 10.44, 35.51], [7.29, 10.44, 32.52], [10.01, 11.4, 32.52], [10.05, 11.33, 29.44], [7.18, 10.49, 29.39], [5.71, 10.64, 26.53], [8.23, 11.66, 25.75], [1.86, 8.52, 44.52], [4.57, 9.48, 44.4], [4.58, 9.49, 41.49], [1.86, 8.53, 41.56], [1.86, 8.52, 38.49], [4.58, 9.48, 38.49], [4.58, 9.48, 35.51], [1.86, 8.52, 35.51], [1.86, 8.52, 32.52], [4.58, 9.48, 32.52], [4.56, 9.48, 29.79], [1.98, 8.27, 29.68], [2.71, 8.14, 26.83], [3.14, 10.68, 27.64], [8.99, 14.29, 44.52], [11.7, 15.24, 44.4], [11.71, 15.25, 41.49], [8.99, 14.29, 41.56], [8.99, 14.28, 38.49], [11.71, 15.24, 38.49], [11.71, 15.24, 35.51], [8.99, 14.28, 35.51], [8.99, 14.28, 32.52], [11.71, 15.24, 32.52], [11.54, 15.34, 29.47], [8.84, 14.3, 29.31], [7.97, 14.48, 26.37], [10.67, 15.27, 25.76], [3.56, 12.37, 44.52], [6.27, 13.32, 44.4], [6.28, 13.33, 41.49], [3.56, 12.37, 41.56], [3.56, 12.36, 38.49], [6.27, 13.32, 38.49], [6.27, 13.32, 35.51], [3.56, 12.36, 35.51], [3.56, 12.36, 32.52], [6.27, 13.32, 32.52], [6.11, 13.29, 29.56], [3.36, 12.75, 29.77], [11.17, 12.42, 25.88], [5.21, 13.3, 25.7]], "relaxed_positions_A": [[1.74, 5.12, 6.73], [5.42, 8.01, 6.7], [5.15, 0.82, 6.68], [3.93, 5.14, 6.77], [4.38, 2.93, 6.93], [7.41, 7.26, 6.95], [6.49, 3.27, 7.08], [2.05, 3.07, 7.02], [8.74, 5.52, 6.89], [7.31, 1.18, 7.1], [8.41, 8.55, 8.31], [4.39, 6.61, 8.31], [2.04, 6.4, 8.44], [8.68, 2.27, 8.59], [7.67, 4.28, 8.56], [7.61, 17.27, 8.63], [6.6, 6.33, 8.72], [4.02, 2.17, 8.96], [1.69, 2.01, 8.91], [6.79, 0.09, 8.96], [7.84, 7.4, 10.33], [6.59, 3.25, 10.37], [4.07, 5.61, 10.35], [8.69, 5.26, 10.46], [1.73, 5.68, 10.56], [7.82, 1.37, 10.54], [2.05, 3.47, 10.62], [10.0, 7.84, 10.7], [0.85, 0.79, 10.71], [4.4, 3.39, 10.78], [3.92, 8.64, 12.09], [7.44, 4.46, 12.16], [6.84, 6.71, 12.17], [3.78, 1.84, 12.32], [4.58, 6.48, 12.41], [1.53, 2.16, 12.41], [8.44, 2.48, 12.49], [2.33, 6.25, 12.64], [1.73, 8.5, 12.65], [5.25, 4.33, 12.73], [7.84, 0.94, 14.03], [2.19, 3.52, 14.11], [8.31, 5.12, 14.12], [0.99, 0.85, 14.19], [7.44, 7.28, 14.28], [4.38, 2.96, 14.28], [9.64, 7.7, 14.36], [5.12, 7.38, 14.43], [5.64, 1.08, 14.44], [1.33, 5.54, 14.52], [5.38, 4.23, 15.83], [1.33, 2.3, 15.91], [8.17, 2.12, 15.91], [2.58, 6.62, 16.07], [4.58, 0.0, 16.15], [7.64, 4.32, 16.15], [3.53, 2.02, 16.23], [7.11, 6.52, 16.39], [4.78, 6.34, 16.39], [9.89, 4.41, 16.47], [4.78, 3.1, 17.78], [9.64, 7.56, 17.86], [0.99, 1.27, 17.86], [5.64, 0.94, 17.94], [7.84, 1.36, 18.02], [1.73, 5.68, 18.02], [5.12, 7.79, 18.1], [6.97, 3.52, 18.17], [3.92, 5.13, 18.18], [7.44, 7.7, 18.26], [0.82, 4.33, 19.56], [4.37, 0.15, 19.65], [3.75, 2.39, 19.63], [6.83, 6.18, 19.84], [1.5, 2.16, 19.86], [4.57, 6.5, 19.91], [2.31, 6.81, 19.96], [8.42, 1.93, 20.12], [7.82, 4.19, 20.11], [2.17, 0.01, 20.23], [1.69, 5.27, 21.5], [5.21, 7.83, 21.66], [5.21, 0.81, 21.61], [3.98, 5.18, 21.66], [4.33, 2.96, 21.75], [7.39, 7.28, 21.89], [6.54, 3.36, 21.82], [2.02, 3.06, 21.87], [8.64, 5.36, 21.98], [7.43, 1.22, 22.05], [8.41, 8.63, 23.35], [4.25, 6.61, 23.39], [1.97, 6.49, 23.32], [8.73, 2.39, 23.53], [7.5, 4.27, 23.49], [4.59, 0.01, 23.64], [6.39, 6.12, 23.62], [3.94, 2.24, 23.8], [1.73, 1.92, 23.71], [6.78, 0.13, 23.86], [7.85, 13.77, 6.73], [11.53, 16.65, 6.7], [2.1, 9.47, 6.68], [10.04, 13.78, 6.77], [10.49, 11.57, 6.93], [4.36, 15.91, 6.95], [3.44, 11.91, 7.08], [8.16, 11.71, 7.02], [5.68, 14.17, 6.89], [4.25, 9.83, 7.1], [5.35, 17.19, 8.31], [10.51, 15.25, 8.31], [8.15, 15.05, 8.44], [5.62, 10.91, 8.59], [4.61, 12.93, 8.56], [10.67, 8.62, 8.63], [3.55, 14.97, 8.72], [10.13, 10.82, 8.96], [7.8, 10.66, 8.91], [3.74, 8.74, 8.96], [4.78, 16.05, 10.33], [3.54, 11.89, 10.37], [10.18, 14.25, 10.35], [5.64, 13.9, 10.46], [7.84, 14.32, 10.56], [4.76, 10.01, 10.54], [8.16, 12.11, 10.62], [6.95, 16.48, 10.7], [6.96, 9.43, 10.71], [10.51, 12.04, 10.78], [10.03, 17.28, 12.09], [4.38, 13.1, 12.16], [3.78, 15.36, 12.17], [9.89, 10.48, 12.32], [10.69, 15.12, 12.41], [7.64, 10.8, 12.41], [5.38, 11.13, 12.49], [8.44, 14.89, 12.64], [7.84, 17.15, 12.65], [11.36, 12.97, 12.73], [4.78, 9.58, 14.03], [8.31, 12.16, 14.11], [5.25, 13.77, 14.12], [7.11, 9.5, 14.19], [4.38, 15.92, 14.28], [10.5, 11.6, 14.28], [6.58, 16.35, 14.36], [11.23, 16.02, 14.43], [2.58, 9.72, 14.44], [7.44, 14.18, 14.52], [2.33, 12.87, 15.83], [7.44, 10.94, 15.91], [5.12, 10.76, 15.91], [8.69, 15.27, 16.07], [10.69, 8.64, 16.15], [4.58, 12.96, 16.15], [9.64, 10.66, 16.23], [4.05, 15.17, 16.39], [10.89, 14.98, 16.39], [6.84, 13.05, 16.47], [10.89, 11.74, 17.78], [6.58, 16.21, 17.86], [7.11, 9.91, 17.86], [2.58, 9.58, 17.94], [4.78, 10.0, 18.02], [7.84, 14.33, 18.02], [11.23, 16.43, 18.1], [3.92, 12.16, 18.17], [10.03, 13.77, 18.18], [4.38, 16.35, 18.26], [6.99, 12.96, 19.57], [10.49, 8.79, 19.62], [9.91, 11.04, 19.64], [3.79, 14.8, 19.82], [7.65, 10.8, 19.89], [10.71, 15.14, 19.89], [8.46, 15.47, 19.96], [5.4, 10.57, 20.15], [4.83, 12.82, 20.1], [8.31, 8.64, 20.25], [7.92, 13.97, 21.53], [11.37, 16.49, 21.63], [2.28, 9.47, 21.52], [10.2, 13.86, 21.67], [10.6, 11.67, 21.7], [4.37, 15.91, 21.82], [3.64, 12.03, 21.9], [8.26, 11.75, 21.87], [5.71, 14.09, 21.89], [4.48, 9.87, 22.16], [5.33, 17.19, 23.37], [10.5, 15.37, 23.42], [8.21, 15.11, 23.42], [5.81, 11.02, 23.58], [4.8, 13.03, 23.48], [10.7, 8.66, 23.36], [3.45, 14.71, 23.59], [10.25, 10.84, 23.72], [8.03, 10.71, 23.74], [3.68, 8.7, 23.98], [5.23, 16.21, 44.43], [7.94, 17.17, 44.31], [7.95, 17.18, 41.4], [5.23, 16.22, 41.47], [5.23, 16.21, 38.41], [7.95, 17.17, 38.41], [7.95, 17.17, 35.42], [5.23, 16.21, 35.42], [5.23, 16.21, 32.43], [7.95, 17.17, 32.43], [7.89, 17.18, 29.27], [5.16, 16.19, 29.25], [4.51, 16.07, 26.01], [4.4, -0.01, 25.93], [3.87, 2.77, 44.43], [6.59, 3.73, 44.31], [6.6, 3.74, 41.4], [3.88, 2.77, 41.47], [3.87, 2.77, 38.41], [6.59, 3.73, 38.41], [6.59, 3.73, 35.42], [3.87, 2.77, 35.42], [3.87, 2.77, 32.43], [6.59, 3.73, 32.43], [6.73, 3.83, 29.43], [3.98, 2.75, 29.43], [4.41, 3.01, 26.4], [7.27, 4.08, 25.75], [7.61, 0.85, 44.43], [1.15, 1.81, 44.31], [1.16, 1.81, 41.4], [7.61, 0.85, 41.47], [7.61, 0.85, 38.41], [1.16, 1.81, 38.41], [1.16, 1.81, 35.42], [7.61, 0.85, 35.42], [7.61, 0.85, 32.43], [1.16, 1.81, 32.43], [1.22, 1.78, 29.23], [7.56, 0.99, 29.35], [7.72, 1.16, 26.18], [1.54, 2.05, 25.97], [5.57, 6.61, 44.43], [8.28, 7.57, 44.31], [8.29, 7.58, 41.4], [5.57, 6.62, 41.47], [5.57, 6.61, 38.41], [8.29, 7.57, 38.41], [8.29, 7.57, 35.42], [5.57, 6.61, 35.42], [5.57, 6.61, 32.43], [8.29, 7.57, 32.43], [8.38, 7.64, 29.5], [5.59, 6.65, 29.3], [6.59, 6.9, 26.28], [9.26, 7.32, 26.83], [9.3, 4.69, 44.43], [2.85, 5.65, 44.31], [2.86, 5.66, 41.4], [9.31, 4.69, 41.47], [9.31, 4.69, 38.41], [2.85, 5.65, 38.41], [2.85, 5.65, 35.42], [9.31, 4.69, 35.42], [9.31, 4.69, 32.43], [2.85, 5.65, 32.43], [2.93, 5.52, 29.54], [9.44, 4.59, 29.47], [1.04, 5.0, 25.71], [3.95, 5.78, 25.53], [7.27, 10.45, 44.43], [9.98, 11.41, 44.31], [9.99, 11.42, 41.4], [7.27, 10.46, 41.47], [7.27, 10.45, 38.41], [9.98, 11.41, 38.41], [9.98, 11.41, 35.42], [7.27, 10.45, 35.42], [7.27, 10.45, 32.43], [9.98, 11.41, 32.43], [10.02, 11.36, 29.37], [7.19, 10.49, 29.41], [5.66, 10.58, 26.43], [8.22, 11.61, 25.76], [1.83, 8.53, 44.43], [4.55, 9.49, 44.31], [4.56, 9.5, 41.4], [1.84, 8.54, 41.47], [1.84, 8.53, 38.41], [4.55, 9.49, 38.41], [4.55, 9.49, 35.42], [1.84, 8.53, 35.42], [1.84, 8.53, 32.43], [4.55, 9.49, 32.43], [4.56, 9.47, 29.71], [1.98, 8.28, 29.63], [2.65, 8.14, 26.77], [3.11, 10.67, 27.6], [8.96, 14.29, 44.43], [11.68, 15.25, 44.31], [11.69, 15.26, 41.4], [8.97, 14.3, 41.47], [8.97, 14.29, 38.41], [11.68, 15.25, 38.41], [11.68, 15.25, 35.42], [8.97, 14.29, 35.42], [8.97, 14.29, 32.43], [11.68, 15.25, 32.43], [11.51, 15.36, 29.37], [8.81, 14.31, 29.33], [7.98, 14.44, 26.32], [10.67, 15.26, 25.75], [3.53, 12.37, 44.43], [6.25, 13.33, 44.31], [6.26, 13.34, 41.4], [3.54, 12.38, 41.47], [3.53, 12.37, 38.41], [6.25, 13.33, 38.41], [6.25, 13.33, 35.42], [3.53, 12.37, 35.42], [3.53, 12.37, 32.43], [6.25, 13.33, 32.43], [6.08, 13.3, 29.47], [3.33, 12.79, 29.73], [11.2, 12.42, 25.83], [5.19, 13.27, 25.7]], "largest_force_eV_per_A": 0.018}, "notes_on_the_results": {"warnings": ["The joined cell has rearranged, moving an atom of F in CsF by 2.2 Å, and another search could end elsewhere."]}, "run_times": ["structure search with the learned potential PET-MAD and D3 (326 atoms): 954 s on 16 vCPUs (AMD EPYC).", "r²SCAN+rVV10 potentials and edges of a bulk crystal in our DFT code, 2 runs (2 to 40 atoms): 6 to 9 s each on 16 vCPUs (AMD EPYC).", "HSE06 band edges of a bulk crystal in our DFT code (40 atoms): 12 s on 60 vCPUs (AMD EPYC).", "HSE06 band edges of a bulk crystal in our DFT code (2 atoms): 6 s on 16 vCPUs (AMD EPYC).", "r²SCAN+rVV10 relaxation of a slab in our DFT code, 5 runs (126 to 326 atoms): 92 to 2,231 s each on 16 vCPUs (AMD EPYC).", "r²SCAN+rVV10 single point of a slab in our DFT code, 2 runs (326 atoms): 472 to 871 s each on 60 vCPUs (Intel Xeon).", "r²SCAN+rVV10 single point of a slab in our DFT code, 3 runs (126 to 200 atoms): 135 to 202 s each on 16 vCPUs (AMD EPYC)."]}